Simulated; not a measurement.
{"material": "Im-3m K(110) on P-3m1 Ge₂As₂Te₅(0001)", "family": "metals on semiconductors and insulators", "design": {"substrate": "Ge2As2Te5", "film": "K", "fit": 1}, "method": "One abrupt interface between two stoichiometric slabs in vacuum, at 0 K, with the film strained to the substrate. Indices are on the axes of each space group's standard setting. Each crystal was relaxed beforehand in r²SCAN+rVV10 in VASP. The learned potential PET-MAD ranked its faces and endings, and with D3 chose the arrangement, and but for magnetic metals and some other magnets set the film's thinning and inner displacements and each slab's far face, which DFT holds as they are. r²SCAN+rVV10 in our DFT code (PAW, 480 eV, dipole correction) relaxed up to 6 Å on each side of the interface, and the same atoms of each slab alone, for up to three pairs of endings. The values are those of the pair with the highest work of separation less the cost of its two cuts, which is the potential's less what the bare slabs gain in DFT. Band edges are those of the unstrained bulk crystals in HSE06, plus any spin–orbit shift from r²SCAN in VASP, lined up by the atoms' potentials in each slab's middle, and followed to the interface along any field there.", "check_against_measurements": {"summary": "The barriers were compared with published measurements on 249 pairs, whatever face was measured and with a pair's two barriers related by its measured gap, and were 0.45 eV off for electrons and 0.53 for holes (root mean square), with the largest misses on wide gaps. Their differences between two substrates under one metal beat predicting none, though for electrons only narrowly without the gaps of over 5 eV, but those between two metals on one substrate didn't: they were 0.44 eV off against 0.38, though 70% of those measured at 0.2 eV or more had the right sign. The works were compared with those of 62 pairs, mostly from liquid drops on ceramics or glass and then raised by 28% (the median by which the solid metals' calculated surface energies exceed their liquids' measured surface tensions), and were 0.76 J/m² too high on average, most of all on nitrides, SiC and diamond, and their differences were worse than predicting none (1.04 against 0.54 J/m²). The dipole is unchecked. Where two metals' barriers were calculated to differ by 0.65 eV or more, the measured difference was typically a third of that, so a ranking of metals is the calculation's, and may not hold in real contacts. The 25 electron barriers that were calculated at 0.6 eV or less, with 1.5 eV or more for holes, were 0.5 eV too low on average. About a fifth of the library was added after this comparison: most of its magnets, ordered alloys and semimetals, every crystal of over 24 atoms, and those with Pr, Nd or a noble gas. Eleven electron barriers with those metals, seven of them Cr's, were then 0.77 eV off, or 0.43 without Cr on BN, which was 2.2 eV too low. Three more were stopped unfinished.", "properties": {"electron barrier": {"bar": "missed, with an error in a change of substrate of 0.63 eV, against a bar of 0.40 and 1.31 for predicting no change", "least_change_taken_as_resolved": "0.65 eV"}, "hole barrier": {"bar": "missed, with an error in a change of substrate of 0.80 eV, against a bar of 0.40 and 1.71 for predicting no change", "least_change_taken_as_resolved": "0.8 eV"}}, "failed": {"a barrier's change between two metals on one substrate": "an error of 0.44 eV, against a bar of 0.40 and 0.38 for predicting no change", "work of separation": "an error in a change of 1.04 J/m², against a bar of 0.45 and 0.54 for predicting no change"}}, "known_limit": "Against measurements of liquid metals on crystals with a gap, this method's works of separation did worse than predicting no change. They are those of ideal, clean faces, and can be many times the measured ones, above all on diamond, SiC and nitrides.", "warnings": ["Spin–orbit coupling may close or invert Ge₂As₂Te₅'s gap, which these edges don't allow for, so they may be out by a few tenths of an eV.", "Nothing tests how far the two crystals would react in time, or whether this interface could be grown. Other faces, endings or oxygen contents can give very different values."], "caution": "Some of these results are doubtful; see the notes after them.", "substrate": {"formula": "Ge2As2Te5", "space_group": "P-3m1", "lattice_lengths_A": [4.111, 4.111, 16.885], "face": "(0001)", "cells_in_the_ending": 1, "outer_planes_before_relaxing": "Te, As at 1.5 Å", "on_the_relaxed_bare_face": "each element's outermost atom lies at a depth of 0.0 Å for Te, 1.5 Å for As and 5.1 Å for Ge", "hse06_gap_eV": 0.45, "r2scan_rvv10_gap_without_spin_orbit_coupling_eV": 0.33, "spin_orbit_coupling_included": true, "bare_ionisation_energy_eV": 4.74, "bare_electron_affinity_eV": 4.29}, "film": {"formula": "K", "space_group": "Im-3m", "lattice_lengths_A": [5.304, 5.304, 5.304], "face": "(110)", "cells_in_the_ending": 1, "outer_planes_before_relaxing": "K, K at 3.8 Å", "note": "The lattice lengths are the unstrained crystal's, and the bare levels the strained film's.", "bare_work_function_eV": 2.41}, "fit": "8 cells of K(110) on 11 of Ge₂As₂Te₅(0001), with [001] along [5-4-10], in 161.0 Å² and 230 atoms; the film is strained by +3.9% and −2.6% in the plane and −1.3% along its normal", "values": {"electron_barrier_eV": -0.18, "hole_barrier_eV": 0.63, "work_of_separation_J_per_m2": 0.71, "shortest_distance_across_A": 3.36, "interface_dipole_eV": -1.7}, "standard_errors": {"electron_barrier_eV": 0.2, "hole_barrier_eV": 0.2, "interface_dipole_eV": 0.2}, "definitions": {"electron_barrier_eV": "The substrate's conduction edge less the Fermi level.", "hole_barrier_eV": "The Fermi level less the substrate's valence edge.", "work_of_separation_J_per_m2": "The energy to part the interface into two relaxed slabs, with the film still strained.", "shortest_distance_across_A": "The shortest distance between an atom of the substrate and one of the film.", "interface_dipole_eV": "How far joining raises the film's levels against the substrate's, from where a common vacuum level puts them.", "standard_errors": "Rough allowances for tied endings, a field in a slab, charge in r²SCAN's bands or a semimetal's gap on the k-mesh. They aren't statistical, and leave out the method's own error."}, "search": ["the learned potential PET-MAD, with D3's dispersion, relaxed 32 placings, and has a work of separation of 0.91 J/m² for this one", "Ge₂As₂Te₅ ends, before relaxing and in one cell of its face, in Te, As at 1.5 Å"], "other_endings": [], "bonding": "shortest distance across 3.36 Å (K–Te, the film's atom first); contacts within 1.17 times their covalent radii and 0.7 Å of both atoms' shortest: K–Te 14.9 per nm² at 3.36–3.74 Å", "structure": {"cell_A": [[-2.056, 10.681, 0.0], [-14.389, -3.56, 0.0], [0.0, 0.0, 57.6]], "symbols": "Te As Te Ge Te Ge Te As Te Te As Te Ge Te Ge Te As Te Te As Te Ge Te Ge Te As Te Te As Te Ge Te Ge Te As Te Te As Te Ge Te Ge Te As Te Te As Te Ge Te Ge Te As Te Te As Te Ge Te Ge Te As Te Te As Te Ge Te Ge Te As Te Te As Te Ge Te Ge Te As Te Te As Te Ge Te Ge Te As Te Te As Te Ge Te Ge Te As Te Te As Te Ge Te Ge Te As Te Te As Te Ge Te Ge Te As Te Te As Te Ge Te Ge Te As Te Te As Te Ge Te Ge Te As Te Te As Te Ge Te Ge Te As Te Te As Te Ge Te Ge Te As Te Te As Te Ge Te Ge Te As Te Te As Te Ge Te Ge Te As Te Te As Te Ge Te Ge Te As Te Te As Te Ge Te Ge Te As Te Te As Te Ge Te Ge Te As Te K K K K K K K K K K K K K K K K K K K K K K K K K K K K K K K K", "substrate_atoms": 198, "positions_from_the_learned_potential_A": [[-10.28, 1.19, 6.61], [-12.33, 0.0, 8.17], [-12.33, 2.37, 10.0], [-10.28, 1.19, 11.7], [-12.33, -0.0, 13.47], [-12.33, 2.37, 15.24], [-10.28, 1.19, 16.94], [-12.33, -0.0, 18.81], [-12.33, 2.37, 20.34], [-10.28, 1.19, 23.48], [-12.33, -0.0, 25.01], [-12.33, 2.37, 26.88], [-10.28, 1.19, 28.58], [-12.33, -0.0, 30.35], [-12.33, 2.37, 32.13], [-10.29, 1.2, 33.94], [-12.33, -0.02, 35.64], [-12.34, 2.36, 37.22], [-12.33, 4.75, 6.61], [-14.39, 3.56, 8.17], [-14.38, 5.94, 10.0], [-12.33, 4.75, 11.7], [-14.39, 3.56, 13.47], [-14.39, 5.93, 15.24], [-12.33, 4.75, 16.94], [-14.39, 3.56, 18.81], [-14.39, 5.93, 20.34], [-12.33, 4.75, 23.48], [-14.39, 3.56, 25.01], [-14.39, 5.93, 26.88], [-12.33, 4.75, 28.58], [-14.39, 3.56, 30.35], [-14.39, 5.93, 32.13], [-12.32, 4.75, 33.9], [-14.39, 3.52, 35.61], [-14.41, 5.81, 37.24], [-6.17, 1.19, 6.61], [-8.22, 0.0, 8.17], [-8.22, 2.37, 10.0], [-6.17, 1.19, 11.7], [-8.22, -0.0, 13.47], [-8.22, 2.37, 15.24], [-6.17, 1.19, 16.94], [-8.22, -0.0, 18.81], [-8.22, 2.37, 20.34], [-6.17, 1.19, 23.48], [-8.22, -0.0, 25.01], [-8.22, 2.37, 26.88], [-6.17, 1.19, 28.58], [-8.22, -0.0, 30.35], [-8.22, 2.37, 32.13], [-6.18, 1.21, 33.95], [-8.22, -0.01, 35.67], [-8.28, 2.43, 37.36], [-8.22, 4.75, 6.61], [-10.28, 3.56, 8.17], [-10.27, 5.94, 10.0], [-8.22, 4.75, 11.7], [-10.28, 3.56, 13.47], [-10.28, 5.93, 15.24], [-8.22, 4.75, 16.94], [-10.28, 3.56, 18.81], [-10.28, 5.93, 20.34], [-8.22, 4.75, 23.48], [-10.28, 3.56, 25.01], [-10.28, 5.93, 26.88], [-8.22, 4.75, 28.58], [-10.28, 3.56, 30.35], [-10.28, 5.93, 32.13], [-8.22, 4.77, 33.96], [-10.29, 3.58, 35.64], [-10.32, 6.02, 37.28], [-10.28, 8.31, 6.61], [-12.33, 7.12, 8.17], [-10.27, -1.19, 10.0], [-10.28, 8.31, 11.7], [-12.33, 7.12, 13.47], [-10.28, -1.19, 15.24], [-10.28, 8.31, 16.94], [-12.33, 7.12, 18.81], [-10.28, -1.19, 20.34], [-10.28, 8.31, 23.48], [-12.33, 7.12, 25.01], [-10.28, -1.19, 26.88], [-10.28, 8.31, 28.58], [-12.33, 7.12, 30.35], [-10.28, -1.19, 32.13], [-10.26, 8.32, 33.96], [-12.39, 7.09, 35.65], [-10.33, -1.21, 37.25], [-2.05, 1.19, 6.61], [-4.11, 0.0, 8.17], [-4.11, 2.37, 10.0], [-2.06, 1.19, 11.7], [-4.11, -0.0, 13.47], [-4.11, 2.37, 15.24], [-2.06, 1.19, 16.94], [-4.11, -0.0, 18.81], [-4.11, 2.37, 20.34], [-2.06, 1.19, 23.48], [-4.11, -0.0, 25.01], [-4.11, 2.37, 26.88], [-2.06, 1.19, 28.58], [-4.11, -0.0, 30.35], [-4.11, 2.37, 32.13], [-2.06, 1.18, 33.91], [-4.1, 0.02, 35.63], [-4.1, 2.38, 37.25], [-4.11, 4.75, 6.61], [-6.17, 3.56, 8.17], [-6.16, 5.94, 10.0], [-4.11, 4.75, 11.7], [-6.17, 3.56, 13.47], [-6.17, 5.93, 15.24], [-4.11, 4.75, 16.94], [-6.17, 3.56, 18.81], [-6.17, 5.93, 20.34], [-4.11, 4.75, 23.48], [-6.17, 3.56, 25.01], [-6.17, 5.93, 26.88], [-4.11, 4.75, 28.58], [-6.17, 3.56, 30.35], [-6.17, 5.93, 32.13], [-4.11, 4.73, 33.95], [-6.18, 3.57, 35.66], [-6.11, 5.96, 37.35], [-6.17, 8.31, 6.61], [-8.22, 7.12, 8.17], [-6.16, -1.19, 10.0], [-6.17, 8.31, 11.7], [-8.22, 7.12, 13.47], [-6.17, -1.19, 15.24], [-6.17, 8.31, 16.94], [-8.22, 7.12, 18.81], [-6.17, -1.19, 20.34], [-6.17, 8.31, 23.48], [-8.22, 7.12, 25.01], [-6.17, -1.19, 26.88], [-6.17, 8.31, 28.58], [-8.22, 7.12, 30.35], [-6.17, -1.19, 32.13], [-6.17, 8.3, 33.93], [-8.25, 7.16, 35.67], [-6.16, -1.09, 37.3], [-12.33, -2.37, 6.61], [-14.39, -3.56, 8.17], [-14.38, -1.19, 10.0], [-12.33, -2.37, 11.7], [0.0, 0.0, 13.47], [-14.39, -1.19, 15.24], [-12.33, -2.37, 16.94], [0.0, 0.0, 18.81], [-14.39, -1.19, 20.34], [-12.33, -2.37, 23.48], [0.0, 0.0, 25.01], [-14.39, -1.19, 26.88], [-12.33, -2.37, 28.58], [0.0, 0.0, 30.35], [-14.39, -1.19, 32.13], [-12.34, -2.38, 33.91], [-16.43, 7.06, 35.66], [-14.36, -1.24, 37.35], [-14.39, 1.19, 6.61], [-2.05, 3.56, 8.17], [-2.05, 5.94, 10.0], [-14.39, 1.19, 11.7], [-2.06, 3.56, 13.47], [-2.06, 5.93, 15.24], [-14.39, 1.19, 16.94], [-2.06, 3.56, 18.81], [-2.06, 5.93, 20.34], [-14.39, 1.19, 23.48], [-2.06, 3.56, 25.01], [-2.06, 5.93, 26.88], [-14.39, 1.19, 28.58], [-2.06, 3.56, 30.35], [-2.06, 5.93, 32.13], [-14.39, 1.17, 33.89], [-2.06, 3.55, 35.65], [-2.03, 5.9, 37.23], [-2.05, 8.31, 6.61], [-4.11, 7.12, 8.17], [-4.11, 9.5, 10.0], [-2.06, 8.31, 11.7], [-4.11, 7.12, 13.47], [-4.11, 9.49, 15.24], [-2.06, 8.31, 16.94], [-4.11, 7.12, 18.81], [-4.11, 9.49, 20.34], [-2.06, 8.31, 23.48], [-4.11, 7.12, 25.01], [-4.11, 9.49, 26.88], [-2.06, 8.31, 28.58], [-4.11, 7.12, 30.35], [-4.11, 9.49, 32.13], [-2.07, 8.31, 33.91], [-4.12, 7.12, 35.63], [-4.11, 9.49, 37.25], [-10.7, 7.79, 50.99], [-10.18, 5.13, 47.3], [-10.8, 7.61, 43.5], [-10.69, 3.82, 39.74], [-3.5, 9.57, 50.99], [-2.99, 6.91, 47.3], [-3.2, 9.71, 43.69], [-3.74, 7.26, 39.76], [-12.75, -1.11, 50.99], [-14.3, 6.91, 47.3], [-12.64, -0.79, 43.65], [-12.08, -2.78, 39.76], [-9.67, 2.45, 50.99], [-9.16, -0.21, 47.3], [-9.34, 2.52, 43.72], [-8.47, -0.01, 39.76], [-5.56, 0.67, 50.99], [-7.1, 8.69, 47.3], [-5.45, 0.36, 43.4], [-8.18, 7.29, 39.7], [-2.48, 4.23, 50.99], [-1.96, 1.57, 47.3], [-2.57, 4.12, 43.52], [-2.22, 1.1, 39.74], [-13.78, 4.23, 50.99], [-13.27, 1.57, 47.3], [-13.75, 4.1, 43.42], [-14.33, 1.28, 39.7], [-6.59, 6.01, 50.99], [-6.07, 3.35, 47.3], [-6.44, 6.17, 43.7], [-6.05, 3.49, 39.78]], "relaxed_positions_A": [[-10.28, 1.19, 6.61], [-12.33, 0.0, 8.17], [-12.33, 2.37, 10.0], [-10.28, 1.19, 11.7], [-12.33, 0.0, 13.47], [-12.33, 2.37, 15.24], [-10.28, 1.19, 16.94], [-12.33, 0.0, 18.81], [-12.33, 2.37, 20.34], [-10.28, 1.19, 23.48], [-12.33, 0.0, 25.01], [-12.33, 2.37, 26.88], [-10.28, 1.19, 28.58], [-12.33, 0.0, 30.35], [-12.33, 2.37, 32.13], [-10.29, 1.2, 33.88], [-12.32, -0.02, 35.62], [-12.34, 2.36, 37.18], [-12.33, 4.75, 6.61], [-14.39, 3.56, 8.17], [-14.38, 5.94, 10.0], [-12.33, 4.75, 11.7], [-14.39, 3.56, 13.47], [-14.39, 5.93, 15.24], [-12.33, 4.75, 16.94], [-14.39, 3.56, 18.81], [-14.39, 5.93, 20.34], [-12.33, 4.75, 23.48], [-14.39, 3.56, 25.01], [-14.39, 5.93, 26.88], [-12.33, 4.75, 28.58], [-14.39, 3.56, 30.35], [-14.39, 5.93, 32.13], [-12.33, 4.75, 33.86], [-14.38, 3.51, 35.6], [-14.41, 5.82, 37.2], [-6.17, 1.19, 6.61], [-8.22, 0.0, 8.17], [-8.22, 2.37, 10.0], [-6.17, 1.19, 11.7], [-8.22, 0.0, 13.47], [-8.22, 2.37, 15.24], [-6.17, 1.19, 16.94], [-8.22, 0.0, 18.81], [-8.22, 2.37, 20.34], [-6.17, 1.19, 23.48], [-8.22, 0.0, 25.01], [-8.22, 2.37, 26.88], [-6.17, 1.19, 28.58], [-8.22, 0.0, 30.35], [-8.22, 2.37, 32.13], [-6.18, 1.21, 33.9], [-8.22, 0.02, 35.64], [-8.27, 2.42, 37.31], [-8.22, 4.75, 6.61], [-10.28, 3.56, 8.17], [-10.27, 5.94, 10.0], [-8.22, 4.75, 11.7], [-10.28, 3.56, 13.47], [-10.28, 5.93, 15.24], [-8.22, 4.75, 16.94], [-10.28, 3.56, 18.81], [-10.28, 5.93, 20.34], [-8.22, 4.75, 23.48], [-10.28, 3.56, 25.01], [-10.28, 5.93, 26.88], [-8.22, 4.75, 28.58], [-10.28, 3.56, 30.35], [-10.28, 5.93, 32.13], [-8.23, 4.77, 33.89], [-10.28, 3.6, 35.61], [-10.32, 6.02, 37.23], [-10.28, 8.31, 6.61], [-12.33, 7.12, 8.17], [-10.27, -1.19, 10.0], [-10.28, 8.31, 11.7], [-12.33, 7.12, 13.47], [-10.28, -1.19, 15.24], [-10.28, 8.31, 16.94], [-12.33, 7.12, 18.81], [-10.28, -1.19, 20.34], [-10.28, 8.31, 23.48], [-12.33, 7.12, 25.01], [-10.28, -1.19, 26.88], [-10.28, 8.31, 28.58], [-12.33, 7.12, 30.35], [-10.28, -1.19, 32.13], [-10.28, 8.33, 33.9], [-12.38, 7.11, 35.64], [-10.35, -1.22, 37.21], [-2.05, 1.19, 6.61], [-4.11, 0.0, 8.17], [-4.11, 2.37, 10.0], [-2.06, 1.19, 11.7], [-4.11, 0.0, 13.47], [-4.11, 2.37, 15.24], [-2.06, 1.19, 16.94], [-4.11, 0.0, 18.81], [-4.11, 2.37, 20.34], [-2.06, 1.19, 23.48], [-4.11, 0.0, 25.01], [-4.11, 2.37, 26.88], [-2.06, 1.19, 28.58], [-4.11, 0.0, 30.35], [-4.11, 2.37, 32.13], [-2.06, 1.19, 33.86], [-4.09, 0.05, 35.6], [-4.09, 2.38, 37.19], [-4.11, 4.75, 6.61], [-6.17, 3.56, 8.17], [-6.16, 5.94, 10.0], [-4.11, 4.75, 11.7], [-6.17, 3.56, 13.47], [-6.17, 5.93, 15.24], [-4.11, 4.75, 16.94], [-6.17, 3.56, 18.81], [-6.17, 5.93, 20.34], [-4.11, 4.75, 23.48], [-6.17, 3.56, 25.01], [-6.17, 5.93, 26.88], [-4.11, 4.75, 28.58], [-6.17, 3.56, 30.35], [-6.17, 5.93, 32.13], [-4.12, 4.74, 33.89], [-6.18, 3.6, 35.64], [-6.11, 5.95, 37.3], [-6.17, 8.31, 6.61], [-8.22, 7.12, 8.17], [-6.16, -1.19, 10.0], [-6.17, 8.31, 11.7], [-8.22, 7.12, 13.47], [-6.17, -1.19, 15.24], [-6.17, 8.31, 16.94], [-8.22, 7.12, 18.81], [-6.17, -1.19, 20.34], [-6.17, 8.31, 23.48], [-8.22, 7.12, 25.01], [-6.17, -1.19, 26.88], [-6.17, 8.31, 28.58], [-8.22, 7.12, 30.35], [-6.17, -1.19, 32.13], [-6.18, 8.31, 33.88], [-8.26, 7.2, 35.66], [-6.17, -1.1, 37.24], [-12.33, -2.37, 6.61], [-14.39, -3.56, 8.17], [-14.38, -1.19, 10.0], [-12.33, -2.37, 11.7], [0.0, 0.0, 13.47], [-14.39, -1.19, 15.24], [-12.33, -2.37, 16.94], [0.0, 0.0, 18.81], [-14.39, -1.19, 20.34], [-12.33, -2.37, 23.48], [0.0, 0.0, 25.01], [-14.39, -1.19, 26.88], [-12.33, -2.37, 28.58], [0.0, 0.0, 30.35], [-14.39, -1.19, 32.13], [-12.34, -2.37, 33.86], [-16.42, 7.06, 35.67], [-14.36, -1.25, 37.31], [-14.39, 1.19, 6.61], [-2.05, 3.56, 8.17], [-2.05, 5.94, 10.0], [-14.39, 1.19, 11.7], [-2.06, 3.56, 13.47], [-2.06, 5.93, 15.24], [-14.39, 1.19, 16.94], [-2.06, 3.56, 18.81], [-2.06, 5.93, 20.34], [-14.39, 1.19, 23.48], [-2.06, 3.56, 25.01], [-2.06, 5.93, 26.88], [-14.39, 1.19, 28.58], [-2.06, 3.56, 30.35], [-2.06, 5.93, 32.13], [-14.4, 1.17, 33.84], [-2.05, 3.55, 35.64], [-2.03, 5.89, 37.19], [-2.05, 8.31, 6.61], [-4.11, 7.12, 8.17], [-4.11, 9.5, 10.0], [-2.06, 8.31, 11.7], [-4.11, 7.12, 13.47], [-4.11, 9.49, 15.24], [-2.06, 8.31, 16.94], [-4.11, 7.12, 18.81], [-4.11, 9.49, 20.34], [-2.06, 8.31, 23.48], [-4.11, 7.12, 25.01], [-4.11, 9.49, 26.88], [-2.06, 8.31, 28.58], [-4.11, 7.12, 30.35], [-4.11, 9.49, 32.13], [-2.06, 8.31, 33.86], [-4.12, 7.13, 35.6], [-4.1, 9.49, 37.2], [-10.64, 7.8, 51.17], [-10.12, 5.14, 47.47], [-10.79, 7.63, 43.62], [-10.69, 3.82, 39.8], [-3.44, 9.58, 51.17], [-2.93, 6.92, 47.47], [-3.21, 9.72, 43.77], [-3.72, 7.27, 39.83], [-12.69, -1.1, 51.17], [-14.23, 6.92, 47.47], [-12.64, -0.79, 43.73], [-12.08, -2.79, 39.83], [-9.61, 2.46, 51.17], [-9.09, -0.2, 47.47], [-9.36, 2.52, 43.78], [-8.49, -0.02, 39.8], [-5.5, 0.68, 51.17], [-7.04, 8.7, 47.47], [-5.44, 0.35, 43.49], [-8.17, 7.29, 39.76], [-2.41, 4.24, 51.17], [-1.9, 1.58, 47.47], [-2.57, 4.12, 43.61], [-2.25, 1.08, 39.8], [-13.72, 4.24, 51.17], [-13.21, 1.58, 47.47], [-13.75, 4.12, 43.52], [-14.32, 1.27, 39.76], [-6.52, 6.02, 51.17], [-6.01, 3.36, 47.47], [-6.46, 6.15, 43.78], [-6.02, 3.48, 39.83]], "largest_force_eV_per_A": 0.014}, "notes_on_the_results": {"warnings": ["The Fermi level has reached r²SCAN's own conduction band, whose carriers hold it back, so the barriers are less sure. The edges are read just behind the relaxed atoms.", "A negative barrier's size isn't reliable, since the edges were corrected after the charge had settled, and the k-mesh misses the band's extremum. It means that there is little or no barrier, and that the other is about the gap.", "The joined cell has rearranged, moving an atom of K in K by 1.8 Å, and another search could end elsewhere."]}, "run_times": ["structure search with the learned potential PET-MAD and D3 (230 atoms): 502 s on 16 vCPUs (AMD EPYC).", "r²SCAN+rVV10 potentials and edges of a bulk crystal in our DFT code (9 atoms): 10 s on 16 vCPUs (Intel Xeon).", "HSE06 band edges of a bulk crystal in our DFT code (9 atoms): 16 s on 16 vCPUs (Intel Xeon).", "r²SCAN+rVV10 relaxation of a slab in our DFT code (230 atoms): 2,315 s on 60 vCPUs (AMD EPYC).", "r²SCAN+rVV10 single point of a slab in our DFT code (230 atoms): 3,510 s on 60 vCPUs (AMD EPYC).", "r²SCAN+rVV10 relaxation of a slab in our DFT code (198 atoms): 322 s on 16 vCPUs (AMD EPYC).", "r²SCAN+rVV10 single point of a slab in our DFT code (198 atoms): 353 s on 16 vCPUs (AMD EPYC).", "r²SCAN+rVV10 relaxation of a slab in our DFT code (32 atoms): 48 s on 16 vCPUs (AMD EPYC).", "r²SCAN+rVV10 single point of a slab in our DFT code (32 atoms): 71 s on 16 vCPUs (AMD EPYC)."]}